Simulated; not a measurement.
{"formula": "La2CuPtO6", "space_group": "P2_1/m", "property": "effective masses", "method": {"name": "r²SCAN without spin–orbit coupling or phonons, as the bare bands' conductivity masses, averaged over each edge's carriers at 300 K", "program": "The DFT code and BoltzTraP2 26.3.1", "known_error": "We have no test on magnets, whose masses depend strongly on the functional."}, "notes": ["A carrier's mass is the harmonic mean over directions.", "The distance to the next band is the least at one k-point, among the states within 0.1 eV of the edge.", "The moments are held in their order, which a real crystal may have lost at 300 K. Another order, even of nearly the same energy, can halve or double a heavy mass.", "Values are capped at 50 mₑ. A heavier mass is only rough, and the interpolation's noise can make it far too light.", "The remaining notes are on the crystal's structure and ground state.", "r²SCAN can choose the wrong magnetic order, or give one to a crystal that really has none."], "caution": "Some of these results are doubtful; see the notes after them.", "structure": {"cell": {"a": 7.653, "b": 7.641, "c": 8.598, "beta": 90.91}, "sites": [["La", "2e", 0.2149, 0.25, 0.2472], ["La", "2e", 0.2297, 0.25, 0.8007], ["La", "2e", 0.7225, 0.25, 0.7863], ["La", "2e", 0.7247, 0.25, 0.2313], ["Cu", "2a", 0, 0, 0], ["Cu", "2b", 0.5, 0, 0], ["Pt", "2c", 0, 0, 0.5], ["Pt", "2d", 0.5, 0, 0.5], ["O", "2e", 0.0805, 0.25, 0.5389], ["O", "2e", 0.4798, 0.25, 0.4194], ["O", "2e", 0.5344, 0.25, 0.0114], ["O", "2e", 0.9621, 0.25, 0.9786], ["O", "4f", 0.0436, 0.5406, 0.7307], ["O", "4f", 0.2484, 0.5387, 0.4251], ["O", "4f", 0.2501, 0.0369, 0.033], ["O", "4f", 0.4524, 0.0438, 0.729]], "relaxed_in": "r²SCAN", "starting_structure": "a guess, made by putting other elements into another crystal's structure, and relaxing or resizing it with learned potentials"}, "values": {"electron_mass_mₑ": 1.9, "electron_masses_by_direction_mₑ": {"along b": 1.3, "along a": 1.4, "normal to the ab plane": 15}, "electron_density_of_states_mass_mₑ": 3.1, "effective_density_of_conduction_states_at_300_K_per_cm3": 1.3e+20, "distance_to_the_next_conduction_band_of_its_spin_eV": 0.0, "hole_mass_mₑ": 1.9, "hole_masses_by_direction_mₑ": {"along b": 1.2, "along a": 1.4, "along c": "over 50"}, "hole_density_of_states_mass_mₑ": 3.2, "effective_density_of_valence_states_at_300_K_per_cm3": 1.5e+20, "distance_to_the_next_valence_band_of_its_spin_eV": 0.0}, "ground_state": {"method": "r²SCAN", "program": "dft", "energy_above_hull_meV_per_atom": 0, "magnetic_order": "antiferromagnetic"}, "notes_on_the_results": {"notes": ["Two bands of one spin meet at the conduction bottom, to within 5 meV.", "Holes: 1.25 mₑ along b, 1.38 along a and 58 along c, with a harmonic mean of 1.94. Their density-of-states mass, with all bands and valleys, is 3.22 mₑ. Two bands of one spin meet at the edge, to within 5 meV.", "The gap of these bands, 0.94 eV, is well under HSE06's, 2.21, but HSE06 can overstate the gaps of such compounds, so either may be the nearer.", "The magnetic cell is twice as large as the crystal's primitive cell. That folds the bands, so the next band can be the same one, brought from another wavevector.", "The remaining notes are on the crystal's structure and ground state.", "Without a U, the gap in r²SCAN of a compound with moments on an open d shell can be several times too narrow."]}, "run_times": {"this_property": ["r²SCAN single point with band energies, 12 runs (80 atoms, 50 k-points, spin-polarised): from 1.8 min (bands at 21 k-points) to 7.4 min (bands at 108 k-points) on 16 vCPUs (AMD EPYC), summing to 67 min.", "BoltzTraP2, band interpolation and Boltzmann transport (80 atoms, 28 bands, 450 irreducible k-points): 13 s on 4 vCPUs (Intel Xeon).", "Together these used 18 vCPU-hours."]}}